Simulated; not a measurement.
{"series": "Adsorption of the cyclopentadienes on hydroxylated α-Al₂O₃(0001), with 15.3 bridging OH per nm²", "what_changes": "the alkyl groups", "about": "These values are gathered from the members' own records, and the series may have further members that aren't given here. A pair of members is compared in the methods that have both. The methods disagree on it if two put it in opposite orders, each by more than any stated margin, and it's otherwise too close to tell if one is within that margin. Signs are counted likewise. A percentage is null where the mean size is within the margin. Agreement between methods doesn't show that they're right.", "quantities": [{"quantity": "adsorption energy, in eV", "methods_and_checks": ["Plane-wave PAW DFT, with one adsorbate in a periodic slab's cell. A learned potential proposed the poses, r²SCAN+rVV10 relaxed the best, and the other functionals took its lowest structure, which they relaxed again on metals and left as it was elsewhere, so another form may be lower in them. Each value is for the lowest structure found in which the adsorbate stays whole, counted from the clean slab and the free adsorbate, and is negative for binding. A member that reacted in every start, or in effect in its lowest structure, is missing. Reactions weren't searched for and no barrier was calculated, so a member with no remark on a lower product may be only metastable too. Members can also differ in their cell, as each one's coverage shows, and unlike surfaces in their slab's thickness and in how fully they're ended."], "members": [{"member": "CpH", "note": "0.7 per nm²; no bond to the surface; its class is unchecked against measurements", "r²SCAN+rVV10": -0.54, "rev-vdW-DF2": -0.47, "RPBE-D3": -0.57, "HSE06-D3": -0.59, "ωB97M-V": -0.57}, {"member": "MeCpH", "note": "0.7 per nm²; no bond to the surface; its class is unchecked against measurements", "r²SCAN+rVV10": -0.66, "rev-vdW-DF2": -0.58, "RPBE-D3": -0.7, "HSE06-D3": -0.72, "ωB97M-V": -0.7}, {"member": "EtCpH", "note": "0.7 per nm²; no bond to the surface; its class is unchecked against measurements", "r²SCAN+rVV10": -0.75, "rev-vdW-DF2": -0.66, "RPBE-D3": -0.79, "HSE06-D3": -0.82, "ωB97M-V": -0.8}, {"member": "iPrCpH", "note": "0.7 per nm²; no bond to the surface; its class is unchecked against measurements", "r²SCAN+rVV10": -0.79, "rev-vdW-DF2": -0.7, "RPBE-D3": -0.83, "HSE06-D3": -0.88, "ωB97M-V": -0.83}, {"member": "C5Me5H", "note": "0.7 per nm²; no bond to the surface; its class is unchecked against measurements", "r²SCAN+rVV10": -1.0, "rev-vdW-DF2": -0.89, "RPBE-D3": -1.06, "HSE06-D3": -1.09, "ωB97M-V": -1.09}], "agreement": {"margin": 0.05, "all methods": {"on_each_member's_sign": {"agree": 5, "disagree": 0}, "on_each_pair's_order": {"agree": 9, "disagree": 0, "too_close_to_tell": 1}}, "rev-vdW-DF2 against r²SCAN+rVV10": {"on_each_member's_sign": {"agree": 5, "disagree": 0}, "on_each_pair's_order": {"agree": 9, "disagree": 0, "too_close_to_tell": 1}, "mean_difference": 0.088, "mean_absolute_difference_as_percent_of_the_mean_size": 11.8, "mean_absolute_difference_in_changes_between_members_as_percent_of_their_mean_size": 8.6}, "RPBE-D3 against r²SCAN+rVV10": {"on_each_member's_sign": {"agree": 5, "disagree": 0}, "on_each_pair's_order": {"agree": 9, "disagree": 0, "too_close_to_tell": 1}, "mean_difference": -0.042, "mean_absolute_difference_as_percent_of_the_mean_size": 5.6, "mean_absolute_difference_in_changes_between_members_as_percent_of_their_mean_size": 5.7}, "HSE06-D3 against r²SCAN+rVV10": {"on_each_member's_sign": {"agree": 5, "disagree": 0}, "on_each_pair's_order": {"agree": 9, "disagree": 0, "too_close_to_tell": 1}, "mean_difference": -0.072, "mean_absolute_difference_as_percent_of_the_mean_size": 9.6, "mean_absolute_difference_in_changes_between_members_as_percent_of_their_mean_size": 10.5}, "ωB97M-V against r²SCAN+rVV10": {"on_each_member's_sign": {"agree": 5, "disagree": 0}, "on_each_pair's_order": {"agree": 9, "disagree": 0, "too_close_to_tell": 1}, "mean_difference": -0.05, "mean_absolute_difference_as_percent_of_the_mean_size": 6.7, "mean_absolute_difference_in_changes_between_members_as_percent_of_their_mean_size": 12.4}}}]}